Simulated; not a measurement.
{"series": "Ni clusters on Cu(111)", "what_changes": "the number of atoms", "about": "These values are gathered from the members' own records, and the series may have further members that aren't given here. A pair of members is compared in the methods that have both. The methods disagree on it if two put it in opposite orders, each by more than any stated margin, and it's otherwise too close to tell if one is within that margin. Signs are counted likewise. A percentage is null where the mean size is within the margin. Agreement between methods doesn't show that they're right.", "quantities": [{"quantity": "binding of the last atom, against a lone adatom, in eV", "methods_and_checks": ["Slab DFT in our DFT code, on the lowest flat and heaped clusters that a search with learned potentials and DFT found. Each semilocal method relaxed those, and any hybrid's or VASP's values are single points. A positive binding is a gain. One that breaks or much stretches a bond of the slab counts as reacted, and is used only where no other was found, or where most clusters react. A cluster is heaped if an atom sits on top of others, or stands over 1.2 Å above one and clearly further from the slab, so an upright one counts. Any other is called flat, and can be tilted, puckered or even three-dimensional. Either may be a saddle. This method missed our own marks against measurements. In r²SCAN+rVV10, dimers' binding on metals had a median error of 47% (0.09 eV; always guessing the measured median gives 34%), too strong in 6 of 14, with the right sign in 10 of 11 changes over 0.1 eV. Lone atoms' binding, nearly all on metals, had a median error of 26% (0.53 eV; always guessing the measured median gives 15%), too strong in 21 of 26, with the right sign in 48 of 62 changes over 0.1 eV. Whether the flat cluster of six is the lower gave the observed wetting in 50 of 59 pairs, and wrongly said 'wets' in 9 and 'does not wet' in 0, while guessing that metals alone are wetted gets 50. No nitride, silica or passivated face was among these. The search can miss a form's lowest cluster, and the slab, its mesh or a sheet's cell can be too small. A search of twice the effort from another seed, on 25 random pairs whose surface mostly stays intact, ended over 0.1 eV lower for 8 of 129 structures and as much higher for 1 (by at most 1.2 eV, or 11% of that one's binding against free atoms). It found 6 forms that the first hadn't, and missed 3. With a denser mesh (and a metal one layer thicker) or a wider sheet, the binding per atom of 12 clusters of four against free atoms moved by at most 0.09 eV (2%). Heaped less flat moved by at most 0.11 eV (10% of its mean size), but for one case whose new search missed the lowest heap, by 2.0 eV."], "members": [{"member": "2 atoms", "r²SCAN+rVV10": 0.46, "RPBE": 0.53}, {"member": "3 atoms", "r²SCAN+rVV10": 1.08, "RPBE": 0.96}, {"member": "4 atoms", "r²SCAN+rVV10": 0.8, "RPBE": 0.74}, {"member": "5 atoms", "r²SCAN+rVV10": 0.98, "RPBE": 0.93}, {"member": "6 atoms", "note": "Its own record lists doubts.", "r²SCAN+rVV10": 1.02, "RPBE": 1.04}], "agreement": {"margin": 0.05, "RPBE against r²SCAN+rVV10": {"on_each_member's_sign": {"agree": 5, "disagree": 0}, "on_each_pair's_order": {"agree": 7, "disagree": 1, "too_close_to_tell": 2}, "mean_difference": -0.028, "mean_absolute_difference_as_percent_of_the_mean_size": 7.4, "mean_absolute_difference_in_changes_between_members_as_percent_of_their_mean_size": 31.5}}}, {"quantity": "energy per atom over the bulk metal, in eV", "methods_and_checks": ["Slab DFT in our DFT code, on the lowest flat and heaped clusters that a search with learned potentials and DFT found. Each semilocal method relaxed those, and any hybrid's or VASP's values are single points. A positive binding is a gain. One that breaks or much stretches a bond of the slab counts as reacted, and is used only where no other was found, or where most clusters react. A cluster is heaped if an atom sits on top of others, or stands over 1.2 Å above one and clearly further from the slab, so an upright one counts. Any other is called flat, and can be tilted, puckered or even three-dimensional. Either may be a saddle. This method missed our own marks against measurements. In r²SCAN+rVV10, dimers' binding on metals had a median error of 47% (0.09 eV; always guessing the measured median gives 34%), too strong in 6 of 14, with the right sign in 10 of 11 changes over 0.1 eV. Lone atoms' binding, nearly all on metals, had a median error of 26% (0.53 eV; always guessing the measured median gives 15%), too strong in 21 of 26, with the right sign in 48 of 62 changes over 0.1 eV. Whether the flat cluster of six is the lower gave the observed wetting in 50 of 59 pairs, and wrongly said 'wets' in 9 and 'does not wet' in 0, while guessing that metals alone are wetted gets 50. No nitride, silica or passivated face was among these. The search can miss a form's lowest cluster, and the slab, its mesh or a sheet's cell can be too small. A search of twice the effort from another seed, on 25 random pairs whose surface mostly stays intact, ended over 0.1 eV lower for 8 of 129 structures and as much higher for 1 (by at most 1.2 eV, or 11% of that one's binding against free atoms). It found 6 forms that the first hadn't, and missed 3. With a denser mesh (and a metal one layer thicker) or a wider sheet, the binding per atom of 12 clusters of four against free atoms moved by at most 0.09 eV (2%). Heaped less flat moved by at most 0.11 eV (10% of its mean size), but for one case whose new search missed the lowest heap, by 2.0 eV."], "members": [{"member": "2 atoms", "r²SCAN+rVV10": 1.48, "RPBE": 1.29}, {"member": "3 atoms", "r²SCAN+rVV10": 1.2, "RPBE": 1.06}, {"member": "4 atoms", "r²SCAN+rVV10": 1.13, "RPBE": 0.99}, {"member": "5 atoms", "r²SCAN+rVV10": 1.05, "RPBE": 0.92}, {"member": "6 atoms", "note": "Its own record lists doubts.", "r²SCAN+rVV10": 0.99, "RPBE": 0.85}], "agreement": {"margin": 0.04, "RPBE against r²SCAN+rVV10": {"on_each_member's_sign": {"agree": 5, "disagree": 0}, "on_each_pair's_order": {"agree": 10, "disagree": 0}, "mean_difference": -0.148, "mean_absolute_difference_as_percent_of_the_mean_size": 12.6, "mean_absolute_difference_in_changes_between_members_as_percent_of_their_mean_size": 10.6}}}, {"quantity": "heaped less flat, for the whole cluster (positive if flat is lower), in eV", "methods_and_checks": ["Slab DFT in our DFT code, on the lowest flat and heaped clusters that a search with learned potentials and DFT found. Each semilocal method relaxed those, and any hybrid's or VASP's values are single points. A positive binding is a gain. One that breaks or much stretches a bond of the slab counts as reacted, and is used only where no other was found, or where most clusters react. A cluster is heaped if an atom sits on top of others, or stands over 1.2 Å above one and clearly further from the slab, so an upright one counts. Any other is called flat, and can be tilted, puckered or even three-dimensional. Either may be a saddle. This method missed our own marks against measurements. In r²SCAN+rVV10, dimers' binding on metals had a median error of 47% (0.09 eV; always guessing the measured median gives 34%), too strong in 6 of 14, with the right sign in 10 of 11 changes over 0.1 eV. Lone atoms' binding, nearly all on metals, had a median error of 26% (0.53 eV; always guessing the measured median gives 15%), too strong in 21 of 26, with the right sign in 48 of 62 changes over 0.1 eV. Whether the flat cluster of six is the lower gave the observed wetting in 50 of 59 pairs, and wrongly said 'wets' in 9 and 'does not wet' in 0, while guessing that metals alone are wetted gets 50. No nitride, silica or passivated face was among these. The search can miss a form's lowest cluster, and the slab, its mesh or a sheet's cell can be too small. A search of twice the effort from another seed, on 25 random pairs whose surface mostly stays intact, ended over 0.1 eV lower for 8 of 129 structures and as much higher for 1 (by at most 1.2 eV, or 11% of that one's binding against free atoms). It found 6 forms that the first hadn't, and missed 3. With a denser mesh (and a metal one layer thicker) or a wider sheet, the binding per atom of 12 clusters of four against free atoms moved by at most 0.09 eV (2%). Heaped less flat moved by at most 0.11 eV (10% of its mean size), but for one case whose new search missed the lowest heap, by 2.0 eV."], "members": [{"member": "4 atoms", "r²SCAN+rVV10": 0.42, "RPBE": 0.27}, {"member": "5 atoms", "r²SCAN+rVV10": 0.15, "RPBE": 0.15}, {"member": "6 atoms", "note": "Its own record lists doubts.", "r²SCAN+rVV10": 0.26, "RPBE": 0.41}], "agreement": {"margin": 0.05, "RPBE against r²SCAN+rVV10": {"on_each_member's_sign": {"agree": 3, "disagree": 0}, "on_each_pair's_order": {"agree": 2, "disagree": 1}, "mean_difference": 0.0, "mean_absolute_difference_as_percent_of_the_mean_size": 36.1, "mean_absolute_difference_in_changes_between_members_as_percent_of_their_mean_size": 111.1}}}]}